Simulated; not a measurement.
{"series": "Ordered monolayers: R = phenyl; bare monoclinic ZrO₂(-111); 4.51 molecules per nm²", "what_changes": "the head", "about": "These values are gathered from the members' own records, and the series may have further members that aren't given here. A pair of members is compared in the methods that have both. The methods disagree on it if two put it in opposite orders, each by more than any stated margin, and it's otherwise too close to tell if one is within that margin. Signs are counted likewise. A percentage is null where the mean size is within the margin. Agreement between methods doesn't show that they're right.", "quantities": [{"quantity": "the energy of the equation, per molecule, in eV", "methods_and_checks": ["Plane-wave PAW DFT in VASP 6.6.1, at 0 K with no vibrations. rev-vdW-DF2 relaxed the structures, and r²SCAN+rVV10, optB88-vdW and BEEF-vdW are single points on those. These calculations missed our marks against measured monolayers, as their changes of work function are off by 69 to 87%, mostly too negative, and their energies are unchecked. A second, harder search of 55 random layers found a packing over 0.1 eV lower for 3 of them, by up to 0.3 eV (16%). It moved their changes of work function, which depend strongly on the packing, by about 0.14 eV (12%) on average, and by up to 1.6 eV."], "members": [{"member": "R–COOH → RCOO* + H*", "rev-vdW-DF2": -2.23, "r²SCAN+rVV10": -2.45, "optB88-vdW": -2.48, "BEEF-vdW": -1.79}, {"member": "R–NH₂ → RNH₂*", "rev-vdW-DF2": -1.19, "r²SCAN+rVV10": -1.32, "optB88-vdW": -1.4, "BEEF-vdW": -0.77}, {"member": "R–OH → RO* + H*", "rev-vdW-DF2": -1.51, "r²SCAN+rVV10": -1.7, "optB88-vdW": -1.71, "BEEF-vdW": -1.11}, {"member": "R–PO(OH)₂ → RPO₃H* + H*", "rev-vdW-DF2": -2.78, "r²SCAN+rVV10": -3.09, "optB88-vdW": -3.08, "BEEF-vdW": -2.08}, {"member": "R–SH → RS* + H*", "note": "Protons moved as it relaxed. In each cell the molecules have given 1 to the face, where by the equation they give 2. The values are of the relaxed structure.", "rev-vdW-DF2": -1.29, "r²SCAN+rVV10": -1.44, "optB88-vdW": -1.49, "BEEF-vdW": -0.78}, {"member": "R–SO₃H → RSO₃* + H*", "rev-vdW-DF2": -2.46, "r²SCAN+rVV10": -2.77, "optB88-vdW": -2.75, "BEEF-vdW": -1.88}], "agreement": {"margin": 0.1, "all methods": {"on_each_member's_sign": {"agree": 6, "disagree": 0}, "on_each_pair's_order": {"agree": 13, "disagree": 0, "too_close_to_tell": 2}}, "r²SCAN+rVV10 against rev-vdW-DF2": {"on_each_member's_sign": {"agree": 6, "disagree": 0}, "on_each_pair's_order": {"agree": 14, "disagree": 0, "too_close_to_tell": 1}, "mean_difference": -0.218, "mean_absolute_difference_as_percent_of_the_mean_size": 11.4, "mean_absolute_difference_in_changes_between_members_as_percent_of_their_mean_size": 11.6}, "optB88-vdW against rev-vdW-DF2": {"on_each_member's_sign": {"agree": 6, "disagree": 0}, "on_each_pair's_order": {"agree": 14, "disagree": 0, "too_close_to_tell": 1}, "mean_difference": -0.242, "mean_absolute_difference_as_percent_of_the_mean_size": 12.7, "mean_absolute_difference_in_changes_between_members_as_percent_of_their_mean_size": 6.7}, "BEEF-vdW against rev-vdW-DF2": {"on_each_member's_sign": {"agree": 6, "disagree": 0}, "on_each_pair's_order": {"agree": 13, "disagree": 0, "too_close_to_tell": 2}, "mean_difference": 0.508, "mean_absolute_difference_as_percent_of_the_mean_size": 26.6, "mean_absolute_difference_in_changes_between_members_as_percent_of_their_mean_size": 16.8}}}, {"quantity": "the change of work function, in eV", "methods_and_checks": ["Plane-wave PAW DFT in VASP 6.6.1, at 0 K with no vibrations. rev-vdW-DF2 relaxed the structures, and r²SCAN+rVV10, optB88-vdW and BEEF-vdW are single points on those. These calculations missed our marks against measured monolayers, as their changes of work function are off by 69 to 87%, mostly too negative, and their energies are unchecked. A second, harder search of 55 random layers found a packing over 0.1 eV lower for 3 of them, by up to 0.3 eV (16%). It moved their changes of work function, which depend strongly on the packing, by about 0.14 eV (12%) on average, and by up to 1.6 eV."], "members": [{"member": "R–COOH → RCOO* + H*", "rev-vdW-DF2": -1.84, "r²SCAN+rVV10": -1.82, "optB88-vdW": -1.84, "BEEF-vdW": -1.73}, {"member": "R–NH₂ → RNH₂*", "rev-vdW-DF2": -1.62, "r²SCAN+rVV10": -1.6, "optB88-vdW": -1.63, "BEEF-vdW": -1.6}, {"member": "R–OH → RO* + H*", "rev-vdW-DF2": -0.52, "r²SCAN+rVV10": -0.4, "optB88-vdW": -0.51, "BEEF-vdW": -0.39}, {"member": "R–PO(OH)₂ → RPO₃H* + H*", "rev-vdW-DF2": -1.27, "r²SCAN+rVV10": -1.21, "optB88-vdW": -1.27, "BEEF-vdW": -1.16}, {"member": "R–SH → RS* + H*", "note": "Protons moved as it relaxed. In each cell the molecules have given 1 to the face, where by the equation they give 2. The values are of the relaxed structure.", "rev-vdW-DF2": -1.02, "r²SCAN+rVV10": -0.99, "optB88-vdW": -1.0, "BEEF-vdW": -0.92}, {"member": "R–SO₃H → RSO₃* + H*", "rev-vdW-DF2": -1.38, "r²SCAN+rVV10": -1.32, "optB88-vdW": -1.38, "BEEF-vdW": -1.25}], "agreement": {"margin": 0.3, "all methods": {"on_each_member's_sign": {"agree": 6, "disagree": 0}, "on_each_pair's_order": {"agree": 11, "disagree": 0, "too_close_to_tell": 4}}, "r²SCAN+rVV10 against rev-vdW-DF2": {"on_each_member's_sign": {"agree": 6, "disagree": 0}, "on_each_pair's_order": {"agree": 11, "disagree": 0, "too_close_to_tell": 4}, "mean_difference": 0.0517, "mean_absolute_difference_as_percent_of_the_mean_size": 4.1, "mean_absolute_difference_in_changes_between_members_as_percent_of_their_mean_size": 7.6}, "optB88-vdW against rev-vdW-DF2": {"on_each_member's_sign": {"agree": 6, "disagree": 0}, "on_each_pair's_order": {"agree": 11, "disagree": 0, "too_close_to_tell": 4}, "mean_difference": 0.00333, "mean_absolute_difference_as_percent_of_the_mean_size": 0.5, "mean_absolute_difference_in_changes_between_members_as_percent_of_their_mean_size": 2.1}, "BEEF-vdW against rev-vdW-DF2": {"on_each_member's_sign": {"agree": 6, "disagree": 0}, "on_each_pair's_order": {"agree": 11, "disagree": 0, "too_close_to_tell": 4}, "mean_difference": 0.1, "mean_absolute_difference_as_percent_of_the_mean_size": 7.8, "mean_absolute_difference_in_changes_between_members_as_percent_of_their_mean_size": 7.5}}}]}